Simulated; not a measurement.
{"material": "R-3m PdCoO₂(01-12) on P6₃/mmc CuScO₂(10-10)", "family": "metals on semiconductors and insulators", "design": {"substrate": "CuScO2", "film": "PdCoO2", "fit": 1}, "method": "One abrupt interface between two stoichiometric slabs in vacuum, at 0 K, with the film strained to the substrate. Each crystal was relaxed beforehand in r²SCAN+rVV10 in VASP. The learned potential PET-MAD ranked its faces and endings, and with D3 chose the arrangement, and but for a ferromagnet set the film's thinning and inner displacements and each slab's far face, which DFT holds as they are. r²SCAN+rVV10 in our DFT code (PAW, 480 eV, dipole correction) relaxed up to 6 Å on each side of the interface, and the same atoms of each slab alone, for up to three pairs of endings. The values are those of the pair with the highest work of separation less what its two cuts cost in the potential. Band edges are those of the unstrained bulk crystals in HSE06, plus any spin–orbit shift from r²SCAN in VASP, lined up by the atoms' potentials in each slab's middle, and followed to the interface along any field there.", "check_against_measurements": {"summary": "The barriers were compared with published measurements on 249 pairs, whatever face was measured and with a pair's two barriers related by its measured gap, and were 0.45 eV off for electrons and 0.53 for holes (root mean square), with the largest misses on wide gaps. Their differences between two substrates under one metal beat predicting none, though for electrons only narrowly without the gaps of over 5 eV, but those between two metals on one substrate didn't: they were 0.44 eV off against 0.38, though 70% of those measured at 0.2 eV or more had the right sign. The works were compared with those of 62 pairs, mostly from liquid drops on ceramics or glass and then raised by 28% (the median by which the solid metals' calculated surface energies exceed their liquids' measured surface tensions), and were 0.76 J/m² too high on average, most of all on nitrides, SiC and diamond, and their differences were worse than predicting none (1.04 against 0.54 J/m²). The dipole is unchecked. Where two metals' barriers were calculated to differ by 0.65 eV or more, the measured difference was typically a third of that, so a ranking of metals is the calculation's, and may not hold in real contacts. The 25 electron barriers that were calculated at 0.6 eV or less, with 1.5 eV or more for holes, were 0.5 eV too low on average. About a fifth of the library was added after this comparison: most of its magnets, ordered alloys and semimetals, every crystal of over 24 atoms, and those with Pr, Nd or a noble gas. Eleven electron barriers with those metals, seven of them Cr's, were then 0.77 eV off, or 0.43 without Cr on BN, which was 2.2 eV too low. Three more were stopped unfinished.", "properties": {"electron barrier": {"bar": "missed, with an error in a change of substrate of 0.63 eV, against a bar of 0.40 and 1.31 for predicting no change", "least_change_taken_as_resolved": "0.65 eV"}, "hole barrier": {"bar": "missed, with an error in a change of substrate of 0.80 eV, against a bar of 0.40 and 1.71 for predicting no change", "least_change_taken_as_resolved": "0.8 eV"}}, "failed": {"a barrier's change between two metals on one substrate": "an error of 0.44 eV, against a bar of 0.40 and 0.38 for predicting no change", "work of separation": "an error in a change of 1.04 J/m², against a bar of 0.45 and 0.54 for predicting no change"}}, "warnings": ["Nothing tests whether the two crystals would react, or whether this interface could be grown. Other faces, endings or oxygen contents can give very different values."], "caution": "Some of these results are doubtful; see the notes after them.", "substrate": {"formula": "CuScO2", "space_group": "P6_3/mmc", "lattice_lengths_A": [3.212, 3.212, 11.378], "face": "(10-10)", "cells_in_the_ending": 1, "outer_planes_before_relaxing": "CuO₂, Sc₂ at 0.9 Å, CuO₂ at 1.9 Å, CuO₂ at 2.8 Å", "hse06_gap_eV": 3.65, "spin_orbit_coupling_included": true, "bare_ionisation_energy_eV": 5.73, "bare_electron_affinity_eV": 2.08}, "film": {"formula": "PdCoO2", "space_group": "R-3m", "lattice_lengths_A": [2.817, 2.817, 17.74], "face": "(01-12)", "cells_in_the_ending": 1, "outer_planes_before_relaxing": "O, PdCo at 0.5 Å, O at 1.1 Å, O at 2.4 Å", "bare_work_function_eV": 5.01}, "fit": "4 cells of PdCoO₂(01-12) on 2 of CuScO₂(10-10), with [01-1-1] along [1-210], in 73.1 Å² and 192 atoms; the film is strained by +4.8% and +1.0% in the plane and −2.1% along its normal", "values": {"electron_barrier_eV": 2.19, "hole_barrier_eV": 1.46, "work_of_separation_J_per_m2": 1.26, "shortest_distance_across_A": 1.94, "interface_dipole_eV": 0.74}, "standard_errors": {}, "definitions": {"electron_barrier_eV": "The substrate's conduction edge less the Fermi level.", "hole_barrier_eV": "The Fermi level less the substrate's valence edge.", "work_of_separation_J_per_m2": "The energy to part the interface into two relaxed slabs, with the film still strained.", "shortest_distance_across_A": "The shortest distance between an atom of the substrate and one of the film.", "interface_dipole_eV": "How far joining raises the film's levels against the substrate's, from where a common vacuum level puts them."}, "search": ["the learned potential PET-MAD, with D3's dispersion, relaxed 32 placings, and has a work of separation of 1.29 J/m² for this one", "CuScO₂ ends, before relaxing and in one cell of its face, in CuO₂, Sc₂ at 0.9 Å, CuO₂ at 1.9 Å, CuO₂ at 2.8 Å", "PdCoO₂ ends, before relaxing and in one cell of its face, in O, PdCo at 0.5 Å, O at 1.1 Å, O at 2.4 Å"], "other_endings": [], "bonding": "shortest distance across 1.94 Å (Co–O, the film's atom first); contacts within 1.17 times their covalent radii and 0.7 Å of both atoms' shortest: Co–O 2.7 per nm² at 1.94 Å, O–Sc 2.7 per nm² at 2.16 Å, Pd–Cu 1.4 per nm² at 2.46 Å", "structure": {"cell_A": [[6.424, 0.0, 0.0], [0.0, 11.378, 0.0], [0.0, 0.0, 43.2]], "symbols": "Cu O O Sc Sc Cu O O Cu O O Sc Sc Cu O O Cu O O Sc Sc Cu O O Cu O O Sc Sc Cu O O Cu O O Sc Sc Cu O O Cu O O Sc Sc Cu O O Cu O O Sc Sc Cu O O Cu O O Sc Sc Cu O O Cu O O Sc Sc Cu O O Cu O O Sc Sc Cu O O Cu O O Sc Sc Cu O O Cu O O Sc Sc Cu O O Cu O O Sc Sc Cu O O Cu O O Sc Sc Cu O O O Co Pd O O Co Pd O O Co Pd O O Co Pd O O Co Pd O O Co Pd O O Co Pd O O Co Pd O O Co Pd O O Co Pd O O Co Pd O O Co Pd O O Co Pd O O Co Pd O O Co Pd O O Co Pd O O Co Pd O O Co Pd O O Co Pd O O Co Pd O", "substrate_atoms": 112, "positions_from_the_learned_potential_A": [[1.6, 2.84, 6.8], [1.61, 1.02, 6.76], [1.6, 4.66, 6.76], [6.42, 0.2, 7.63], [6.42, 5.48, 7.63], [1.61, 8.53, 8.63], [1.61, 10.36, 8.49], [1.61, 6.71, 8.49], [6.42, 2.84, 9.49], [0.0, 1.02, 9.49], [6.42, 4.67, 9.49], [1.61, 11.32, 10.36], [1.6, 5.74, 10.37], [0.0, 8.53, 11.27], [0.0, 10.35, 11.3], [6.42, 6.72, 11.3], [1.61, 2.84, 12.2], [1.61, 1.02, 12.2], [1.61, 4.67, 12.2], [0.0, 0.0, 13.13], [0.0, 5.69, 13.13], [1.61, 8.53, 14.06], [1.61, 10.36, 14.06], [1.61, 6.71, 14.06], [0.0, 2.84, 14.98], [0.0, 1.02, 14.98], [0.0, 4.67, 14.98], [1.61, 0.0, 15.91], [1.61, 5.69, 15.91], [3.21, 8.53, 16.84], [3.21, 10.36, 16.84], [3.21, 6.71, 16.84], [1.61, 2.84, 17.77], [1.61, 1.02, 17.77], [1.61, 4.67, 17.77], [0.0, 0.0, 18.69], [0.0, 5.69, 18.69], [1.61, 8.53, 19.62], [1.61, 10.36, 19.62], [1.61, 6.71, 19.62], [6.41, 2.84, 20.53], [6.42, 1.03, 20.53], [6.42, 4.66, 20.53], [1.59, 0.03, 21.45], [1.59, 5.66, 21.45], [3.18, 8.53, 22.34], [3.21, 10.39, 22.33], [3.21, 6.68, 22.33], [1.59, 2.85, 23.33], [1.58, 1.04, 23.32], [1.58, 4.65, 23.32], [0.01, 11.31, 24.3], [0.01, 5.76, 24.3], [1.72, 8.54, 24.57], [1.69, 10.31, 24.88], [1.69, 6.76, 24.88], [4.82, 2.84, 6.8], [4.82, 1.02, 6.76], [4.81, 4.66, 6.76], [3.21, 0.2, 7.63], [3.2, 5.48, 7.63], [4.82, 8.53, 8.63], [4.82, 10.36, 8.49], [4.82, 6.71, 8.49], [3.21, 2.84, 9.49], [3.21, 1.02, 9.49], [3.21, 4.67, 9.49], [4.82, 11.32, 10.36], [4.82, 5.74, 10.37], [3.21, 8.53, 11.27], [3.21, 10.35, 11.3], [3.21, 6.72, 11.3], [4.82, 2.84, 12.2], [4.82, 1.02, 12.2], [4.82, 4.67, 12.2], [3.21, 0.0, 13.13], [3.21, 5.69, 13.13], [4.82, 8.53, 14.06], [4.82, 10.36, 14.06], [4.82, 6.71, 14.06], [3.21, 2.84, 14.98], [3.21, 1.02, 14.98], [3.21, 4.67, 14.98], [4.82, 0.0, 15.91], [4.82, 5.69, 15.91], [6.42, 8.53, 16.84], [6.42, 10.36, 16.84], [6.42, 6.71, 16.84], [4.82, 2.84, 17.77], [4.82, 1.02, 17.77], [4.82, 4.67, 17.77], [3.21, 0.0, 18.69], [3.21, 5.69, 18.69], [4.82, 8.53, 19.62], [4.82, 10.36, 19.62], [4.82, 6.71, 19.62], [3.23, 2.84, 20.53], [3.21, 1.03, 20.53], [3.21, 4.66, 20.53], [4.84, 0.03, 21.45], [4.84, 5.66, 21.45], [0.02, 8.53, 22.4], [6.42, 10.37, 22.38], [6.42, 6.7, 22.38], [4.85, 2.84, 23.26], [4.85, 1.04, 23.35], [4.85, 4.65, 23.35], [3.21, 11.35, 24.14], [3.21, 5.73, 24.14], [4.69, 8.54, 24.43], [4.73, 10.28, 24.96], [4.73, 6.8, 24.95], [0.63, 5.68, 36.44], [1.73, 4.26, 35.99], [5.11, 5.69, 35.96], [3.02, 5.69, 35.65], [1.44, 4.26, 34.19], [2.64, 5.69, 33.76], [5.85, 4.27, 33.71], [3.84, 4.26, 33.29], [2.22, 5.69, 31.92], [3.42, 4.27, 31.45], [0.2, 5.69, 31.45], [4.62, 5.69, 30.98], [3.01, 4.26, 29.61], [4.21, 5.69, 29.14], [1.01, 4.26, 29.17], [5.41, 4.26, 28.72], [3.83, 5.64, 27.26], [5.09, 4.21, 26.92], [1.79, 5.61, 26.94], [6.26, 5.57, 26.45], [0.63, 8.53, 36.44], [1.73, 7.11, 35.99], [5.11, 8.53, 35.96], [3.02, 8.53, 35.65], [1.44, 7.11, 34.19], [2.64, 8.53, 33.76], [5.85, 7.11, 33.71], [3.84, 7.11, 33.29], [2.22, 8.53, 31.92], [3.42, 7.11, 31.45], [0.2, 8.53, 31.45], [4.62, 8.53, 30.98], [3.01, 7.1, 29.61], [4.22, 8.53, 29.13], [0.99, 7.1, 29.2], [5.41, 7.1, 28.69], [3.84, 8.53, 27.27], [5.08, 7.07, 26.84], [1.73, 8.54, 27.07], [6.23, 8.54, 26.51], [0.63, 11.37, 36.44], [1.73, 9.95, 35.99], [5.11, 11.38, 35.96], [3.02, 11.37, 35.65], [1.44, 9.95, 34.19], [2.64, 11.38, 33.76], [5.85, 9.95, 33.71], [3.84, 9.95, 33.29], [2.22, 11.38, 31.92], [3.42, 9.96, 31.45], [0.2, 11.37, 31.45], [4.62, 11.38, 30.98], [3.01, 9.96, 29.61], [4.21, 0.0, 29.14], [0.99, 9.97, 29.2], [5.41, 9.96, 28.69], [3.83, 0.05, 27.27], [5.08, 9.99, 26.84], [1.79, 0.09, 26.94], [6.26, 0.12, 26.45], [0.63, 2.84, 36.44], [1.73, 1.42, 35.99], [5.11, 2.84, 35.96], [3.02, 2.84, 35.65], [1.44, 1.42, 34.19], [2.64, 2.84, 33.76], [5.85, 1.42, 33.71], [3.84, 1.42, 33.29], [2.22, 2.84, 31.92], [3.42, 1.42, 31.45], [0.2, 2.84, 31.45], [4.61, 2.84, 30.99], [3.01, 1.43, 29.61], [4.2, 2.84, 29.15], [1.01, 1.43, 29.17], [5.41, 1.43, 28.72], [3.81, 2.84, 27.26], [5.09, 1.47, 26.92], [1.76, 2.85, 26.84], [6.21, 2.84, 26.38]], "relaxed_positions_A": [[1.6, 2.84, 6.8], [1.61, 1.02, 6.76], [1.6, 4.66, 6.76], [6.42, 0.2, 7.63], [6.42, 5.48, 7.63], [1.61, 8.53, 8.63], [1.61, 10.36, 8.49], [1.61, 6.71, 8.49], [6.42, 2.84, 9.49], [0.0, 1.02, 9.49], [6.42, 4.67, 9.49], [1.61, 11.32, 10.36], [1.6, 5.74, 10.37], [0.0, 8.53, 11.27], [0.0, 10.35, 11.3], [6.42, 6.72, 11.3], [1.61, 2.84, 12.2], [1.61, 1.02, 12.2], [1.61, 4.67, 12.2], [0.0, 0.0, 13.13], [0.0, 5.69, 13.13], [1.61, 8.53, 14.06], [1.61, 10.36, 14.06], [1.61, 6.71, 14.06], [0.0, 2.84, 14.98], [0.0, 1.02, 14.98], [0.0, 4.67, 14.98], [1.61, 0.0, 15.91], [1.61, 5.69, 15.91], [3.21, 8.53, 16.84], [3.21, 10.36, 16.84], [3.21, 6.71, 16.84], [1.61, 2.84, 17.77], [1.61, 1.02, 17.77], [1.61, 4.67, 17.77], [0.0, 0.0, 18.69], [0.0, 5.69, 18.69], [1.61, 8.53, 19.62], [1.61, 10.36, 19.62], [1.61, 6.71, 19.62], [6.41, 2.84, 20.53], [6.42, 1.03, 20.53], [6.42, 4.66, 20.53], [1.58, 0.02, 21.46], [1.58, 5.67, 21.46], [3.2, 8.53, 22.36], [3.21, 10.38, 22.33], [3.21, 6.69, 22.33], [1.56, 2.85, 23.27], [1.56, 1.04, 23.31], [1.56, 4.65, 23.31], [-0.0, 11.31, 24.31], [-0.0, 5.76, 24.31], [1.74, 8.53, 24.62], [1.67, 10.31, 24.84], [1.67, 6.76, 24.84], [4.82, 2.84, 6.8], [4.82, 1.02, 6.76], [4.81, 4.66, 6.76], [3.21, 0.2, 7.63], [3.2, 5.48, 7.63], [4.82, 8.53, 8.63], [4.82, 10.36, 8.49], [4.82, 6.71, 8.49], [3.21, 2.84, 9.49], [3.21, 1.02, 9.49], [3.21, 4.67, 9.49], [4.82, 11.32, 10.36], [4.82, 5.74, 10.37], [3.21, 8.53, 11.27], [3.21, 10.35, 11.3], [3.21, 6.72, 11.3], [4.82, 2.84, 12.2], [4.82, 1.02, 12.2], [4.82, 4.67, 12.2], [3.21, 0.0, 13.13], [3.21, 5.69, 13.13], [4.82, 8.53, 14.06], [4.82, 10.36, 14.06], [4.82, 6.71, 14.06], [3.21, 2.84, 14.98], [3.21, 1.02, 14.98], [3.21, 4.67, 14.98], [4.82, 0.0, 15.91], [4.82, 5.69, 15.91], [6.42, 8.53, 16.84], [6.42, 10.36, 16.84], [6.42, 6.71, 16.84], [4.82, 2.84, 17.77], [4.82, 1.02, 17.77], [4.82, 4.67, 17.77], [3.21, 0.0, 18.69], [3.21, 5.69, 18.69], [4.82, 8.53, 19.62], [4.82, 10.36, 19.62], [4.82, 6.71, 19.62], [3.21, 2.84, 20.53], [3.21, 1.03, 20.53], [3.21, 4.66, 20.53], [4.83, 0.03, 21.46], [4.83, 5.66, 21.46], [-0.02, 8.53, 22.4], [6.41, 10.36, 22.38], [6.41, 6.7, 22.38], [4.85, 2.85, 23.24], [4.84, 1.04, 23.34], [4.84, 4.65, 23.34], [3.19, 11.36, 24.14], [3.19, 5.71, 24.14], [4.63, 8.53, 24.48], [4.7, 10.28, 24.98], [4.7, 6.79, 24.98], [0.68, 5.69, 36.46], [1.77, 4.26, 36.0], [5.16, 5.69, 35.98], [3.07, 5.69, 35.66], [1.49, 4.27, 34.2], [2.69, 5.69, 33.77], [5.9, 4.27, 33.73], [3.89, 4.27, 33.3], [2.27, 5.69, 31.93], [3.46, 4.27, 31.46], [0.25, 5.69, 31.46], [4.67, 5.69, 31.0], [3.04, 4.26, 29.63], [4.25, 5.69, 29.16], [1.04, 4.26, 29.18], [5.45, 4.26, 28.74], [3.85, 5.64, 27.31], [5.09, 4.22, 26.93], [1.8, 5.59, 26.95], [6.26, 5.57, 26.45], [0.68, 8.53, 36.46], [1.77, 7.11, 36.0], [5.16, 8.53, 35.98], [3.07, 8.53, 35.66], [1.49, 7.11, 34.2], [2.69, 8.53, 33.77], [5.9, 7.11, 33.73], [3.89, 7.11, 33.3], [2.27, 8.53, 31.93], [3.46, 7.11, 31.46], [0.25, 8.53, 31.46], [4.67, 8.53, 31.0], [3.04, 7.1, 29.62], [4.25, 8.53, 29.15], [1.02, 7.1, 29.21], [5.44, 7.11, 28.71], [3.85, 8.53, 27.3], [5.08, 7.07, 26.86], [1.73, 8.53, 27.07], [6.24, 8.53, 26.48], [0.68, 11.38, 36.46], [1.77, 9.95, 36.0], [5.16, 11.38, 35.98], [3.07, 11.38, 35.66], [1.49, 9.95, 34.2], [2.69, 11.38, 33.77], [5.9, 9.96, 33.73], [3.89, 9.96, 33.3], [2.27, 11.38, 31.93], [3.46, 9.96, 31.46], [0.25, 11.38, 31.46], [4.67, 11.38, 31.0], [3.04, 9.96, 29.62], [4.25, 0.0, 29.16], [1.02, 9.97, 29.21], [5.44, 9.96, 28.71], [3.85, 0.05, 27.31], [5.08, 10.0, 26.86], [1.8, 0.1, 26.95], [6.26, 0.12, 26.45], [0.68, 2.84, 36.46], [1.77, 1.42, 36.0], [5.16, 2.84, 35.98], [3.07, 2.84, 35.66], [1.49, 1.42, 34.2], [2.69, 2.84, 33.77], [5.9, 1.42, 33.73], [3.89, 1.42, 33.3], [2.27, 2.84, 31.93], [3.46, 1.42, 31.46], [0.25, 2.84, 31.46], [4.66, 2.84, 31.01], [3.04, 1.43, 29.63], [4.23, 2.84, 29.17], [1.04, 1.43, 29.18], [5.45, 1.43, 28.74], [3.82, 2.84, 27.31], [5.09, 1.47, 26.93], [1.77, 2.84, 26.86], [6.21, 2.84, 26.4]], "largest_force_eV_per_A": 0.065}, "notes_on_the_results": {"known_limit": "Against measurements of liquid metals on crystals with a gap, this method's works of separation did worse than predicting no change. They are those of ideal, clean faces, and can be many times the measured ones, above all on diamond, SiC and nitrides. "}, "run_times": ["structure search with the learned potential PET-MAD and D3 (192 atoms): 341 s on 16 vCPUs (Intel Xeon).", "r²SCAN+rVV10 potentials and edges of a bulk crystal in our DFT code (8 atoms): 4 s on 16 vCPUs (AMD EPYC).", "HSE06 band edges of a bulk crystal in our DFT code (8 atoms): 6 s on 16 vCPUs (AMD EPYC).", "r²SCAN+rVV10 relaxation of a slab in our DFT code, 3 runs (80 to 192 atoms): 90 to 693 s each on 16 vCPUs (AMD EPYC, Intel Xeon).", "r²SCAN+rVV10 single point of a slab in our DFT code (192 atoms): 295 s on 60 vCPUs (AMD EPYC).", "r²SCAN+rVV10 single point of a slab in our DFT code, 2 runs (80 to 112 atoms): 99 to 145 s each on 16 vCPUs (AMD EPYC)."]}